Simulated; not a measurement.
{"series": "Ordered monolayers: R–PO(OH)₂ → RPO₃H* + H*; bare monoclinic HfO₂(-111); 4.58 molecules per nm²", "what_changes": "the tail", "about": "These values are gathered from the members' own records, and the series may have further members that aren't given here. A pair of members is compared in the methods that have both. The methods disagree on it if two put it in opposite orders, each by more than any stated margin, and it's otherwise too close to tell if one is within that margin. Signs are counted likewise. A percentage is null where the mean size is within the margin. Agreement between methods doesn't show that they're right.", "quantities": [{"quantity": "the energy of the equation, per molecule, in eV", "methods_and_checks": ["Plane-wave PAW DFT in VASP 6.6.1, at 0 K with no vibrations. rev-vdW-DF2 relaxed the structures, and r²SCAN+rVV10, optB88-vdW and BEEF-vdW are single points on those. These calculations missed our marks against measured monolayers, as their changes of work function are off by 69 to 87%, mostly too negative, and their energies are unchecked. A second, harder search of 55 random layers found a packing over 0.1 eV lower for 3 of them, by up to 0.3 eV (16%). It moved their changes of work function, which depend strongly on the packing, by about 0.14 eV (12%) on average, and by up to 1.6 eV."], "members": [{"member": "R = ethyl", "note": "A proton has passed between the cell's heads, which hold 0 and 2 acidic H, so the equation gives only their average form.", "rev-vdW-DF2": -2.88, "r²SCAN+rVV10": -3.17, "optB88-vdW": -3.07, "BEEF-vdW": -2.24}, {"member": "R = butyl", "note": "A proton has passed between the cell's heads, which hold 0 and 2 acidic H, so the equation gives only their average form.", "rev-vdW-DF2": -2.98, "r²SCAN+rVV10": -3.28, "optB88-vdW": -3.23, "BEEF-vdW": -2.3}, {"member": "R = phenyl", "note": "A proton has passed between the cell's heads, which hold 0 and 2 acidic H, so the equation gives only their average form.", "rev-vdW-DF2": -2.84, "r²SCAN+rVV10": -3.16, "optB88-vdW": -3.11, "BEEF-vdW": -2.01}, {"member": "R = benzyl", "note": "A proton has passed between the cell's heads, which hold 0 and 2 acidic H, so the equation gives only their average form.", "rev-vdW-DF2": -2.93, "r²SCAN+rVV10": -3.21, "optB88-vdW": -3.23, "BEEF-vdW": -2.21}, {"member": "R = octyl", "note": "A proton has passed between the cell's heads, which hold 0 and 2 acidic H, so the equation gives only their average form.", "rev-vdW-DF2": -3.21, "r²SCAN+rVV10": -3.52, "optB88-vdW": -3.56, "BEEF-vdW": -2.45}, {"member": "R = 11-aminoundecyl", "note": "A proton has passed between the cell's heads, which hold 0 and 2 acidic H, so the equation gives only their average form.", "rev-vdW-DF2": -3.56, "r²SCAN+rVV10": -3.87, "optB88-vdW": -4.08, "BEEF-vdW": -2.61}, {"member": "R = 11-hydroxyundecyl", "note": "A proton has passed between the cell's heads, which hold 0 and 2 acidic H, so the equation gives only their average form.", "rev-vdW-DF2": -3.58, "r²SCAN+rVV10": -3.9, "optB88-vdW": -4.09, "BEEF-vdW": -2.64}, {"member": "R = undec-10-enyl", "note": "A proton has passed between the cell's heads, which hold 0 and 2 acidic H, so the equation gives only their average form.", "rev-vdW-DF2": -3.34, "r²SCAN+rVV10": -3.66, "optB88-vdW": -3.77, "BEEF-vdW": -2.51}, {"member": "R = undecyl", "note": "A proton has passed between the cell's heads, which hold 0 and 2 acidic H, so the equation gives only their average form.", "rev-vdW-DF2": -3.43, "r²SCAN+rVV10": -3.74, "optB88-vdW": -3.93, "BEEF-vdW": -2.53}, {"member": "R = biphenyl-4-yl", "rev-vdW-DF2": -3.15, "r²SCAN+rVV10": -3.48, "optB88-vdW": -3.56, "BEEF-vdW": -2.3}, {"member": "R = dodecyl", "note": "A proton has passed between the cell's heads, which hold 0 and 2 acidic H, so the equation gives only their average form.", "rev-vdW-DF2": -3.51, "r²SCAN+rVV10": -3.83, "optB88-vdW": -4.05, "BEEF-vdW": -2.58}, {"member": "R = octadecyl", "note": "A proton has passed between the cell's heads, which hold 0 and 2 acidic H, so the equation gives only their average form.", "rev-vdW-DF2": -4.03, "r²SCAN+rVV10": -4.36, "optB88-vdW": -4.78, "BEEF-vdW": -2.86}], "agreement": {"margin": 0.1, "all methods": {"on_each_member's_sign": {"agree": 12, "disagree": 0}, "on_each_pair's_order": {"agree": 47, "disagree": 0, "too_close_to_tell": 19}}, "r²SCAN+rVV10 against rev-vdW-DF2": {"on_each_member's_sign": {"agree": 12, "disagree": 0}, "on_each_pair's_order": {"agree": 55, "disagree": 0, "too_close_to_tell": 11}, "mean_difference": -0.312, "mean_absolute_difference_as_percent_of_the_mean_size": 9.5, "mean_absolute_difference_in_changes_between_members_as_percent_of_their_mean_size": 4.2}, "optB88-vdW against rev-vdW-DF2": {"on_each_member's_sign": {"agree": 12, "disagree": 0}, "on_each_pair's_order": {"agree": 55, "disagree": 0, "too_close_to_tell": 11}, "mean_difference": -0.418, "mean_absolute_difference_as_percent_of_the_mean_size": 12.7, "mean_absolute_difference_in_changes_between_members_as_percent_of_their_mean_size": 43.9}, "BEEF-vdW against rev-vdW-DF2": {"on_each_member's_sign": {"agree": 12, "disagree": 0}, "on_each_pair's_order": {"agree": 47, "disagree": 0, "too_close_to_tell": 19}, "mean_difference": 0.85, "mean_absolute_difference_as_percent_of_the_mean_size": 25.9, "mean_absolute_difference_in_changes_between_members_as_percent_of_their_mean_size": 39.7}}}, {"quantity": "the change of work function, in eV", "methods_and_checks": ["Plane-wave PAW DFT in VASP 6.6.1, at 0 K with no vibrations. rev-vdW-DF2 relaxed the structures, and r²SCAN+rVV10, optB88-vdW and BEEF-vdW are single points on those. These calculations missed our marks against measured monolayers, as their changes of work function are off by 69 to 87%, mostly too negative, and their energies are unchecked. A second, harder search of 55 random layers found a packing over 0.1 eV lower for 3 of them, by up to 0.3 eV (16%). It moved their changes of work function, which depend strongly on the packing, by about 0.14 eV (12%) on average, and by up to 1.6 eV."], "members": [{"member": "R = ethyl", "note": "A proton has passed between the cell's heads, which hold 0 and 2 acidic H, so the equation gives only their average form.", "rev-vdW-DF2": -1.36, "r²SCAN+rVV10": -1.3, "optB88-vdW": -1.35, "BEEF-vdW": -1.24}, {"member": "R = butyl", "note": "A proton has passed between the cell's heads, which hold 0 and 2 acidic H, so the equation gives only their average form.", "rev-vdW-DF2": -1.43, "r²SCAN+rVV10": -1.39, "optB88-vdW": -1.43, "BEEF-vdW": -1.32}, {"member": "R = phenyl", "note": "A proton has passed between the cell's heads, which hold 0 and 2 acidic H, so the equation gives only their average form.", "rev-vdW-DF2": -1.59, "r²SCAN+rVV10": -1.54, "optB88-vdW": -1.58, "BEEF-vdW": -1.48}, {"member": "R = benzyl", "note": "A proton has passed between the cell's heads, which hold 0 and 2 acidic H, so the equation gives only their average form.", "rev-vdW-DF2": -1.19, "r²SCAN+rVV10": -1.13, "optB88-vdW": -1.19, "BEEF-vdW": -1.1}, {"member": "R = octyl", "note": "A proton has passed between the cell's heads, which hold 0 and 2 acidic H, so the equation gives only their average form.", "rev-vdW-DF2": -1.41, "r²SCAN+rVV10": -1.37, "optB88-vdW": -1.41, "BEEF-vdW": -1.29}, {"member": "R = 11-aminoundecyl", "note": "A proton has passed between the cell's heads, which hold 0 and 2 acidic H, so the equation gives only their average form.", "rev-vdW-DF2": -1.85, "r²SCAN+rVV10": -1.82, "optB88-vdW": -1.84, "BEEF-vdW": -1.73}, {"member": "R = 11-hydroxyundecyl", "note": "A proton has passed between the cell's heads, which hold 0 and 2 acidic H, so the equation gives only their average form.", "rev-vdW-DF2": -1.0, "r²SCAN+rVV10": -0.96, "optB88-vdW": -0.98, "BEEF-vdW": -0.88}, {"member": "R = undec-10-enyl", "note": "A proton has passed between the cell's heads, which hold 0 and 2 acidic H, so the equation gives only their average form.", "rev-vdW-DF2": -1.04, "r²SCAN+rVV10": -0.97, "optB88-vdW": -1.04, "BEEF-vdW": -0.93}, {"member": "R = undecyl", "note": "A proton has passed between the cell's heads, which hold 0 and 2 acidic H, so the equation gives only their average form.", "rev-vdW-DF2": -1.33, "r²SCAN+rVV10": -1.28, "optB88-vdW": -1.32, "BEEF-vdW": -1.22}, {"member": "R = biphenyl-4-yl", "rev-vdW-DF2": -1.61, "r²SCAN+rVV10": -1.56, "optB88-vdW": -1.6, "BEEF-vdW": -1.5}, {"member": "R = dodecyl", "note": "A proton has passed between the cell's heads, which hold 0 and 2 acidic H, so the equation gives only their average form.", "rev-vdW-DF2": -1.31, "r²SCAN+rVV10": -1.26, "optB88-vdW": -1.31, "BEEF-vdW": -1.2}, {"member": "R = octadecyl", "note": "A proton has passed between the cell's heads, which hold 0 and 2 acidic H, so the equation gives only their average form.", "rev-vdW-DF2": -1.3, "r²SCAN+rVV10": -1.24, "optB88-vdW": -1.29, "BEEF-vdW": -1.19}], "agreement": {"margin": 0.3, "all methods": {"on_each_member's_sign": {"agree": 12, "disagree": 0}, "on_each_pair's_order": {"agree": 23, "disagree": 0, "too_close_to_tell": 43}}, "r²SCAN+rVV10 against rev-vdW-DF2": {"on_each_member's_sign": {"agree": 12, "disagree": 0}, "on_each_pair's_order": {"agree": 23, "disagree": 0, "too_close_to_tell": 43}, "mean_difference": 0.05, "mean_absolute_difference_as_percent_of_the_mean_size": 3.7, "mean_absolute_difference_in_changes_between_members_as_percent_of_their_mean_size": null}, "optB88-vdW against rev-vdW-DF2": {"on_each_member's_sign": {"agree": 12, "disagree": 0}, "on_each_pair's_order": {"agree": 24, "disagree": 0, "too_close_to_tell": 42}, "mean_difference": 0.00667, "mean_absolute_difference_as_percent_of_the_mean_size": 0.5, "mean_absolute_difference_in_changes_between_members_as_percent_of_their_mean_size": null}, "BEEF-vdW against rev-vdW-DF2": {"on_each_member's_sign": {"agree": 12, "disagree": 0}, "on_each_pair's_order": {"agree": 24, "disagree": 0, "too_close_to_tell": 42}, "mean_difference": 0.112, "mean_absolute_difference_as_percent_of_the_mean_size": 8.2, "mean_absolute_difference_in_changes_between_members_as_percent_of_their_mean_size": null}}}]}